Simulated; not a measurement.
{"formula": "BaNi5Sn2", "space_group": "Immm", "property": "magnetic ground state among collinear orders", "method": {"name": "r²SCAN", "program": "dft", "known_error": "On metals of V to Ni other than oxides and halides in our tests, it told rightly whether a magnet has a net moment or is an antiferromagnet in 82 of 96, made strong magnets' net moments 14% too large on average, and gave moments to 13 of 22 that have no magnetic order. Its competing phases and elements may have used any of our builds. Put on one zero, their energies agreed within 0.13 meV per atom in nine of ten, but about one magnetic run in fifty ended in another state."}, "notes": ["The moments are spins alone, and a site's is that within a sphere whose radius is about 0.4 of its atom's shortest bond.", "A label such as Ni1 counts that element's sites, in the structure's order.", "The values with spin–orbit coupling rest on a further run, with no atom moved and the spins started along c. All the others leave it out."], "caution": "Some of these results are doubtful; see the notes after them.", "values": {"magnetic_order": "ferromagnetic", "kind_of_order_is_decided_in_this_method": false, "net_moment_μB_per_formula_unit": 0.3, "magnetisation_T": 0.025, "site_moments_μB": {"Ni1": 0.09, "Ni2": 0.06}, "spin_polarisation_at_fermi_level_percent": -2, "with_spin_orbit": {"sizes_of_spin_moments_μB": {"Ni": 0.1}, "net_spin_moment_μB_per_formula_unit": 0.48}, "without_it_on_the_same_k_points": {"sizes_of_spin_moments_μB": {"Ni": 0.12}, "net_spin_moment_μB_per_formula_unit": 0.55}}, "structure": {"cell": {"a": 4.028, "b": 6.584, "c": 10.518}, "sites": [["Ba", "2a", 0, 0, 0], ["Ni", "2d", 0.5, 0, 0.5], ["Ni", "8l", 0, 0.1772, 0.3823], ["Sn", "4j", 0.5, 0, 0.2629]], "relaxed_in": "r²SCAN", "starting_structure": "a guess, made by putting other elements into a known structure and scaling its cell"}, "ground_state": {"method": "r²SCAN", "program": "dft", "energy_above_hull_meV_per_atom": 260}, "notes_on_the_results": {"notes": ["The polarisation is averaged over about 0.1 eV, and is negative since it favours the minority spin.", "The crystal's relaxation moved far from the starting structure.", "The magnetic order is undecided, since the lowest states are too close to rank with confidence. The values are for one of them. DFT often gives a metal weak moments that the real one lacks, so this one's may not be real.", "This is the lowest state found from seven collinear starts. With the two compared states relaxed and with the full k-points, the best other state, which has no moments, lies 0.1 meV per Ni higher.", "Its states at the Fermi level have no value with spin–orbit coupling, since the ground state and the further runs with it and without it don't all have the same net moment, which may or may not be the coupling's doing."]}}